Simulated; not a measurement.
{"formula": "YPd3In2", "space_group": "Pnma", "property": "Bader charges", "method": {"name": "r²SCAN, with Bader's analysis of the density", "program": "our DFT code", "known_error": "In our tests on over 100 crystals, our DFT code's and VASP's mean charges of an element differed by 0.01 e in the median, and by about 0.3 e at most, in perchlorates, where our DFT code's match a calculation with all the electrons."}, "notes": ["Sites are numbered by element in the order of the structure's list, and are given only where an element's atoms differ by 0.05 e or more.", "A Bader charge is not an oxidation state: in a salt it's usually smaller, and in an alloy it also counts how the atoms share the space.", "Our own script averages the atoms' charges, and gives any maximum of the density on a bond between two like atoms of a non-metal or metalloid to those atoms.", "Electrons between the atoms, as in an electride, count as an atom's unless the density has a maximum there."], "values": {"mean_charges_e": {"Y": 1.77, "Pd": -0.83, "In": 0.36}, "charges_of_unlike_sites_e": {"Pd1": -0.83, "Pd2": -0.86, "Pd3": -0.8}, "mean_basin_volumes_Å3": {"Y": 15.4, "Pd": 20.6, "In": 18.7}}, "structure": {"cell": {"a": 10.356, "b": 4.573, "c": 9.672}, "sites": [["Y", "4c", 0.2244, 0.25, 0.0504], ["Pd", "4c", 0.1282, 0.25, 0.3542], ["Pd", "4c", 0.238, 0.25, 0.7519], ["Pd", "4c", 0.472, 0.25, 0.6041], ["In", "4c", 0.0112, 0.25, 0.6119], ["In", "4c", 0.3981, 0.25, 0.3333]], "relaxed_in": "r²SCAN", "starting_structure": "a guess, made by putting other elements into another crystal's structure, and relaxing or resizing it with learned potentials"}, "ground_state": {"method": "r²SCAN", "program": "our DFT code", "energy_above_hull_meV_per_atom": 0, "magnetic_order": "none"}, "run_times": {"this_property": ["Our DFT code, r²SCAN single point with Bader charges (24 atoms, 216 k-points): 46 s on 16 vCPUs (Intel Xeon)."]}}